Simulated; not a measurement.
{"solid": "Sc3P2", "about": "A crystal that was tested as a rival to conductors in their atomic layer deposition. It may be unstable, or no solid at these temperatures. It was relaxed from a database's structure, with no shaking. No other forms were searched, so this needn't be the lowest or the usual one.", "method": "Plane-wave PAW DFT, with no Hubbard U or spin–orbit coupling. rev-vdW-DF2 made the structures, and the other functionals are single points on those. Each energy had a search for lower electronic states, and is extrapolated to no smearing. optB88-vdW is close kin to rev-vdW-DF2, so their agreement shows little, and RPBE has no dispersion, which leaves layered and molecular crystals strained or unbound. Every functional's thermal terms come from rev-vdW-DF2's harmonic phonons (by phonopy), at a fixed volume, with no electronic, magnetic or configurational entropy. Melting, sublimation and other changes of phase are ignored.", "lab_check": "This sort of solid hasn't been checked against measurements here.", "formation_in_eV_an_atom": {"from": "solid Sc and black phosphorus", "static_energy": {"rev-vdW-DF2": -1.35, "r²SCAN+rVV10": -1.453, "optB88-vdW": -1.366, "RPBE": -1.278}, "agreement_on_that": "The methods agree on the sign, and range over 0.18 eV an atom, or 13% of their mean.", "enthalpy_at_298_K": {"rev-vdW-DF2": -1.35, "r²SCAN+rVV10": -1.452, "optB88-vdW": -1.365, "RPBE": -1.277}, "free_energy_at_200_°C": {"rev-vdW-DF2": -1.329, "r²SCAN+rVV10": -1.431, "optB88-vdW": -1.344, "RPBE": -1.257}, "free_energy_at_300_°C": {"rev-vdW-DF2": -1.324, "r²SCAN+rVV10": -1.427, "optB88-vdW": -1.34, "RPBE": -1.252}, "free_energy_at_400_°C": {"rev-vdW-DF2": -1.32, "r²SCAN+rVV10": -1.422, "optB88-vdW": -1.335, "RPBE": -1.248}}, "in_rev-vdW-DF2": {"space_group": "Pnma (62)", "volume_in_Å³_an_atom": 18.63, "shortest_distances_in_Å": {"P–Sc": 2.59, "Sc–Sc": 3.015}, "structure": {"cell": {"a_Å": 6.893, "b_Å": 3.766, "c_Å": 14.35, "alpha": 90.0, "beta": 90.0, "gamma": 90.0}, "fractional_positions": "Sc 0.6347 0.7500 0.0677; Sc 0.3653 0.2500 0.9323; Sc 0.1347 0.7500 0.4323; Sc 0.8653 0.2500 0.5677; Sc 0.1611 0.2500 0.7225; Sc 0.8389 0.7500 0.2775; Sc 0.6611 0.2500 0.7775; Sc 0.3389 0.7500 0.2225; Sc 0.0077 0.2500 0.1046; Sc 0.9923 0.7500 0.8954; Sc 0.5077 0.2500 0.3954; Sc 0.4923 0.7500 0.6046; P 0.2590 0.2500 0.5421; P 0.7410 0.7500 0.4579; P 0.7590 0.2500 0.9579; P 0.2410 0.7500 0.0421; P 0.1296 0.2500 0.2950; P 0.8704 0.7500 0.7050; P 0.6296 0.2500 0.2050; P 0.3704 0.7500 0.7950"}, "phonons": {"atoms_in_the_supercell": 80, "highest_in_cm⁻¹_with_no_LO–TO_splitting": 352, "zero_point_energy_in_eV_an_atom": 0.043, "entropy_at_298_K_in_J/K_a_mole_of_formula_units": 126.7}}, "doubts": ["Some of these results are doubtful; see the notes after them."], "notes_on_the_results": {"doubts": ["r²SCAN+rVV10's value counts from a magnetic state of Sc, which has no moment in rev-vdW-DF2."]}, "run_times": ["rev-vdW-DF2 relaxation of a crystal (20 atoms): 13 s on 16 vCPUs (AMD EPYC).", "rev-vdW-DF2 single point, with a search for lower electronic states (20 atoms): 29 s on 16 vCPUs (AMD EPYC).", "r²SCAN+rVV10 single point, with a search for lower electronic states (20 atoms): 85 s on 16 vCPUs (AMD EPYC).", "optB88-vdW single point, with a search for lower electronic states (20 atoms): 31 s on 16 vCPUs (AMD EPYC).", "RPBE single point, with a search for lower electronic states (20 atoms): 25 s on 16 vCPUs (AMD EPYC).", "rev-vdW-DF2 forces for phonopy's finite displacements, in the DFT code (80 atoms): 301 s on 16 vCPUs (AMD EPYC)."]}